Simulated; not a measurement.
{"material": "Pnnm CuSe₂(010) on P4/nmm LaCuOSe(100)", "family": "metals on semiconductors and insulators", "design": {"substrate": "LaCuOSe", "film": "CuSe2", "fit": 1}, "method": "One abrupt interface between two stoichiometric slabs in vacuum, at 0 K, with the film strained to the substrate. Indices are on the axes of each space group's standard setting. Each crystal was relaxed beforehand in r²SCAN+rVV10 in VASP. The learned potential PET-MAD ranked its faces and endings, and with D3 chose the arrangement, and but for magnetic metals and some other magnets set the film's thinning and inner displacements and each slab's far face, which DFT holds as they are. r²SCAN+rVV10 in our DFT code (PAW, 480 eV, dipole correction) relaxed up to 6 Å on each side of the interface, and the same atoms of each slab alone, for up to three pairs of endings. The values are those of the pair with the highest work of separation less the cost of its two cuts, which is the potential's less what the bare slabs gain in DFT. Band edges are those of the unstrained bulk crystals in HSE06, plus any spin–orbit shift from r²SCAN in VASP, lined up by the atoms' potentials in each slab's middle, and followed to the interface along any field there.", "check_against_measurements": {"summary": "The barriers were compared with published measurements on 249 pairs, whatever face was measured and with a pair's two barriers related by its measured gap, and were 0.45 eV off for electrons and 0.53 for holes (root mean square), with the largest misses on wide gaps. Their differences between two substrates under one metal beat predicting none, though for electrons only narrowly without the gaps of over 5 eV, but those between two metals on one substrate didn't: they were 0.44 eV off against 0.38, though 70% of those measured at 0.2 eV or more had the right sign. The works were compared with those of 62 pairs, mostly from liquid drops on ceramics or glass and then raised by 28% (the median by which the solid metals' calculated surface energies exceed their liquids' measured surface tensions), and were 0.76 J/m² too high on average, most of all on nitrides, SiC and diamond, and their differences were worse than predicting none (1.04 against 0.54 J/m²). The dipole is unchecked. Where two metals' barriers were calculated to differ by 0.65 eV or more, the measured difference was typically a third of that, so a ranking of metals is the calculation's, and may not hold in real contacts. The 25 electron barriers that were calculated at 0.6 eV or less, with 1.5 eV or more for holes, were 0.5 eV too low on average. About a fifth of the library was added after this comparison: most of its magnets, ordered alloys and semimetals, every crystal of over 24 atoms, and those with Pr, Nd or a noble gas. Eleven electron barriers with those metals, seven of them Cr's, were then 0.77 eV off, or 0.43 without Cr on BN, which was 2.2 eV too low. Three more were stopped unfinished.", "properties": {"electron barrier": {"bar": "missed, with an error in a change of substrate of 0.63 eV, against a bar of 0.40 and 1.31 for predicting no change", "least_change_taken_as_resolved": "0.65 eV"}, "hole barrier": {"bar": "missed, with an error in a change of substrate of 0.80 eV, against a bar of 0.40 and 1.71 for predicting no change", "least_change_taken_as_resolved": "0.8 eV"}}, "failed": {"a barrier's change between two metals on one substrate": "an error of 0.44 eV, against a bar of 0.40 and 0.38 for predicting no change", "work of separation": "an error in a change of 1.04 J/m², against a bar of 0.45 and 0.54 for predicting no change"}}, "known_limit": "Against measurements of liquid metals on crystals with a gap, this method's works of separation did worse than predicting no change. They are those of ideal, clean faces, and can be many times the measured ones, above all on diamond, SiC and nitrides.", "warnings": ["Nothing tests how far the two crystals would react in time, or whether this interface could be grown. Other faces, endings or oxygen contents can give very different values."], "caution": "Some of these results are doubtful; see the notes after them.", "substrate": {"formula": "LaCuOSe", "space_group": "P4/nmm", "lattice_lengths_A": [4.043, 4.043, 8.748], "face": "(100)", "cells_in_the_ending": 1, "outer_planes_before_relaxing": "LaCuOSe, LaCuOSe at 2.0 Å", "on_the_relaxed_bare_face": "each element's outermost atom lies at a depth of 0.0 Å for Se, 0.0 Å for O, 0.2 Å for La and 0.7 Å for Cu", "hse06_gap_eV": 2.62, "r2scan_rvv10_gap_without_spin_orbit_coupling_eV": 1.82, "spin_orbit_coupling_included": true, "bare_ionisation_energy_eV": 4.3, "bare_electron_affinity_eV": 1.68}, "film": {"formula": "CuSe2", "space_group": "Pnnm", "lattice_lengths_A": [5.006, 6.195, 3.737], "face": "(010)", "cells_in_the_ending": 1, "outer_planes_before_relaxing": "Se, Cu at 0.7 Å, Se at 1.4 Å", "on_the_relaxed_bare_face": "each element's outermost atom lies at a depth of 0.0 Å for Se and 0.9 Å for Cu", "note": "The lattice lengths are the unstrained crystal's, and the bare levels the strained film's.", "bare_work_function_eV": 4.99}, "fit": "6 cells of CuSe₂(010) on 3 of LaCuOSe(100), with [100] along [011], in 106.1 Å² and 180 atoms; the film is strained by −1.2% and −4.3% in the plane and +4.5% along its normal", "values": {"electron_barrier_eV": 2.17, "hole_barrier_eV": 0.45, "work_of_separation_J_per_m2": 0.61, "shortest_distance_across_A": 2.39, "interface_dipole_eV": 1.14}, "standard_errors": {"electron_barrier_eV": 0.2, "hole_barrier_eV": 0.2, "interface_dipole_eV": 0.2}, "definitions": {"electron_barrier_eV": "The substrate's conduction edge less the Fermi level.", "hole_barrier_eV": "The Fermi level less the substrate's valence edge.", "work_of_separation_J_per_m2": "The energy to part the interface into two relaxed slabs, with the film still strained.", "shortest_distance_across_A": "The shortest distance between an atom of the substrate and one of the film.", "interface_dipole_eV": "How far joining raises the film's levels against the substrate's, from where a common vacuum level puts them.", "standard_errors": "Rough allowances for tied endings, a field in a slab, charge in r²SCAN's bands or a semimetal's gap on the k-mesh. They aren't statistical, and leave out the method's own error."}, "search": ["the learned potential PET-MAD, with D3's dispersion, relaxed 32 placings, and has a work of separation of 0.67 J/m² for this one", "LaCuOSe ends, before relaxing and in one cell of its face, in LaCuOSe, LaCuOSe at 2.0 Å", "CuSe₂ ends, before relaxing and in one cell of its face, in Se, Cu at 0.7 Å, Se at 1.4 Å"], "other_endings": [], "bonding": "shortest distance across 2.39 Å (Se–Cu, the film's atom first); contacts within 1.17 times their covalent radii and 0.7 Å of both atoms' shortest: Se–Cu 2.8 per nm² at 2.39–2.49 Å, Se–La 4.7 per nm² at 3.05–3.58 Å, Cu–La 0.9 per nm² at 3.86 Å", "structure": {"cell_A": [[4.043, 8.748, 0.0], [-8.085, 8.748, 0.0], [0.0, 0.0, 43.2]], "symbols": "La Cu O Se La Cu O Se La Cu O Se La Cu O Se La Cu O Se La Cu O Se La Cu O Se La Cu O Se La Cu O Se La Cu O Se La Cu O Se La Cu O Se La Cu O Se La Cu O Se La Cu O Se La Cu O Se La Cu O Se La Cu O Se La Cu O Se La Cu O Se La Cu O Se La Cu O Se La Cu O Se La Cu O Se La Cu O Se La Cu O Se La Cu O Se Se Cu Se Se Cu Se Se Cu Se Se Cu Se Se Cu Se Se Cu Se Se Cu Se Se Cu Se Se Cu Se Se Cu Se Se Cu Se Se Cu Se Se Cu Se Se Cu Se Se Cu Se Se Cu Se Se Cu Se Se Cu Se Se Cu Se Se Cu Se Se Cu Se Se Cu Se Se Cu Se Se Cu Se", "substrate_atoms": 108, "positions_from_the_learned_potential_A": [[-2.02, 11.69, 6.87], [-4.04, 8.45, 7.22], [-4.04, 12.71, 6.69], [-6.06, 7.38, 6.63], [-4.04, 14.26, 8.56], [-2.01, 8.58, 8.82], [-2.02, 13.07, 8.66], [-4.04, 10.2, 8.87], [-2.02, 11.91, 10.79], [-4.04, 8.65, 10.81], [-4.04, 13.14, 10.71], [-6.06, 7.19, 10.79], [-4.04, 14.36, 12.77], [-2.02, 8.75, 12.77], [-2.02, 13.12, 12.77], [-4.04, 10.22, 12.77], [-2.02, 11.89, 14.79], [-4.04, 8.75, 14.79], [-4.04, 13.12, 14.79], [-6.06, 7.28, 14.79], [-4.04, 14.36, 16.82], [-2.02, 8.75, 16.82], [-2.02, 13.12, 16.82], [-4.04, 10.22, 16.82], [-2.02, 11.9, 18.83], [-4.05, 8.72, 18.85], [-4.05, 13.12, 18.82], [-6.08, 7.28, 18.81], [-4.07, 14.28, 20.98], [-1.97, 8.77, 20.7], [-2.03, 13.09, 20.81], [-4.07, 10.13, 20.87], [-1.96, 11.86, 22.76], [-4.15, 8.46, 22.78], [-4.05, 12.82, 22.78], [-6.17, 7.17, 22.83], [-6.06, 11.69, 6.87], [-4.04, 17.2, 7.22], [0.0, 3.96, 6.69], [2.03, 7.38, 6.63], [0.0, 5.52, 8.56], [-6.06, 8.58, 8.82], [-6.06, 13.07, 8.66], [0.01, 1.45, 8.87], [-6.06, 11.91, 10.79], [-4.04, 17.4, 10.81], [0.0, 4.39, 10.71], [2.02, 7.19, 10.79], [0.0, 5.61, 12.77], [-6.06, 8.75, 12.77], [2.02, 4.37, 12.77], [-0.0, 1.47, 12.77], [-6.06, 11.89, 14.79], [0.0, 0.0, 14.79], [0.0, 4.37, 14.79], [2.02, 7.28, 14.79], [0.0, 5.61, 16.82], [-6.06, 8.75, 16.82], [2.02, 4.37, 16.82], [-0.0, 1.47, 16.82], [-6.07, 11.9, 18.85], [4.04, 8.75, 18.87], [0.01, 4.41, 18.83], [2.03, 7.27, 18.8], [0.03, 5.62, 20.96], [-6.13, 8.68, 20.89], [-6.08, 13.07, 20.86], [-0.01, 1.51, 20.83], [-6.09, 11.86, 22.87], [-4.07, 17.35, 22.69], [0.08, 4.29, 22.88], [1.99, 7.35, 22.79], [-2.02, 2.94, 6.87], [0.01, 8.45, 7.22], [0.0, 12.71, 6.69], [-2.02, 7.38, 6.63], [-4.04, 5.52, 8.56], [2.03, 8.58, 8.82], [-2.02, 4.32, 8.66], [0.01, 10.2, 8.87], [-2.02, 3.16, 10.79], [0.0, 8.65, 10.81], [-4.04, 4.39, 10.71], [-2.02, 7.19, 10.79], [-4.04, 5.61, 12.77], [2.02, 8.75, 12.77], [-2.02, 4.37, 12.77], [-0.0, 10.22, 12.77], [-2.02, 3.14, 14.79], [0.0, 8.75, 14.79], [-4.04, 4.37, 14.79], [-2.02, 7.28, 14.79], [-4.04, 5.61, 16.82], [2.02, 8.75, 16.82], [-2.02, 4.37, 16.82], [-0.0, 10.22, 16.82], [-2.01, 3.21, 18.89], [0.01, 8.72, 18.81], [-4.05, 4.41, 18.82], [-2.02, 7.26, 18.76], [-4.07, 5.64, 20.91], [2.02, 8.73, 20.81], [-2.0, 4.43, 20.88], [0.02, 10.25, 20.74], [-2.03, 3.44, 23.05], [-0.01, 8.7, 22.7], [-0.05, 13.07, 22.77], [-2.03, 7.36, 22.69], [-0.45, 4.03, 36.57], [-2.69, 3.54, 35.63], [2.38, 10.11, 35.2], [-2.32, 4.31, 33.27], [2.0, 9.32, 32.58], [0.93, 11.39, 31.85], [-0.43, 4.06, 30.09], [-2.72, 3.42, 29.45], [2.39, 10.21, 28.48], [-2.36, 4.26, 26.12], [1.82, 9.16, 26.07], [0.24, 10.24, 24.58], [1.57, 8.4, 36.57], [-0.66, 7.92, 35.63], [0.36, 5.73, 35.2], [-0.3, 8.69, 33.27], [-0.02, 4.94, 32.58], [-1.09, 7.02, 31.85], [1.67, 8.55, 30.01], [-0.69, 7.81, 29.48], [0.36, 5.7, 28.67], [-0.3, 8.55, 27.11], [-0.07, 4.92, 26.19], [-1.12, 6.96, 25.59], [-1.79, 9.86, 36.57], [-4.03, 9.37, 35.63], [-3.01, 7.19, 35.2], [-3.67, 10.15, 33.27], [-3.39, 6.4, 32.58], [-4.46, 8.48, 31.85], [-1.77, 9.97, 30.08], [-4.07, 9.32, 29.3], [-3.01, 7.21, 28.66], [-3.67, 10.1, 26.79], [-3.37, 6.45, 26.22], [-4.54, 8.49, 25.25], [-3.82, 5.49, 36.57], [-2.01, 13.75, 35.63], [-0.99, 11.57, 35.2], [-1.64, 14.52, 33.27], [-1.37, 10.77, 32.58], [-2.44, 12.85, 31.85], [-3.77, 5.54, 30.07], [-2.02, 13.71, 29.32], [-0.92, 11.6, 28.62], [-1.61, 14.61, 26.82], [-1.34, 10.67, 26.36], [-2.4, 12.77, 25.64], [-5.16, 11.32, 36.57], [0.68, 2.08, 35.63], [-6.38, 8.65, 35.2], [1.05, 2.86, 33.27], [-6.76, 7.86, 32.58], [0.26, 1.19, 31.85], [-5.16, 11.37, 30.09], [0.59, 1.96, 29.46], [-6.41, 8.75, 28.55], [1.09, 2.82, 26.05], [-6.82, 7.94, 26.12], [-0.09, 0.9, 24.94], [-3.14, 15.69, 36.57], [2.7, 6.46, 35.63], [-4.36, 13.02, 35.2], [3.07, 7.23, 33.27], [-4.74, 12.23, 32.58], [2.28, 5.56, 31.85], [-3.1, 15.81, 30.02], [2.66, 6.42, 29.34], [-4.35, 13.06, 28.71], [3.06, 7.18, 26.83], [-4.65, 12.28, 26.42], [2.22, 5.41, 25.55]], "relaxed_positions_A": [[-2.02, 11.69, 6.87], [-4.04, 8.45, 7.22], [-4.04, 12.71, 6.69], [-6.06, 7.38, 6.63], [-4.04, 14.26, 8.56], [-2.01, 8.58, 8.82], [-2.02, 13.07, 8.66], [-4.04, 10.2, 8.87], [-2.02, 11.91, 10.79], [-4.04, 8.65, 10.81], [-4.04, 13.14, 10.71], [-6.06, 7.19, 10.79], [-4.04, 14.36, 12.77], [-2.02, 8.75, 12.77], [-2.02, 13.12, 12.77], [-4.04, 10.22, 12.77], [-2.02, 11.89, 14.79], [-4.04, 8.75, 14.79], [-4.04, 13.12, 14.79], [-6.06, 7.28, 14.79], [-4.04, 14.36, 16.82], [-2.02, 8.75, 16.82], [-2.02, 13.12, 16.82], [-4.04, 10.22, 16.82], [-2.03, 11.89, 18.83], [-4.05, 8.72, 18.83], [-4.05, 13.12, 18.84], [-6.08, 7.28, 18.81], [-4.07, 14.26, 20.99], [-1.97, 8.76, 20.72], [-2.03, 13.07, 20.84], [-4.07, 10.13, 20.86], [-1.95, 11.85, 22.81], [-4.16, 8.5, 22.76], [-4.06, 12.79, 22.83], [-6.18, 7.19, 22.85], [-6.06, 11.69, 6.87], [-4.04, 17.2, 7.22], [0.0, 3.96, 6.69], [2.03, 7.38, 6.63], [0.0, 5.52, 8.56], [-6.06, 8.58, 8.82], [-6.06, 13.07, 8.66], [0.01, 1.45, 8.87], [-6.06, 11.91, 10.79], [-4.04, 17.4, 10.81], [0.0, 4.39, 10.71], [2.02, 7.19, 10.79], [0.0, 5.61, 12.77], [-6.06, 8.75, 12.77], [2.02, 4.37, 12.77], [0.0, 1.47, 12.77], [-6.06, 11.89, 14.79], [0.0, 0.0, 14.79], [0.0, 4.37, 14.79], [2.02, 7.28, 14.79], [0.0, 5.61, 16.82], [-6.06, 8.75, 16.82], [2.02, 4.37, 16.82], [0.0, 1.47, 16.82], [-6.07, 11.89, 18.84], [4.04, 8.73, 18.86], [0.01, 4.4, 18.84], [2.03, 7.27, 18.8], [0.03, 5.6, 20.96], [-6.13, 8.68, 20.91], [-6.08, 13.05, 20.89], [-0.01, 1.49, 20.83], [-6.1, 11.85, 22.9], [-4.07, 17.38, 22.73], [0.07, 4.28, 22.9], [2.0, 7.36, 22.78], [-2.02, 2.94, 6.87], [0.01, 8.45, 7.22], [0.0, 12.71, 6.69], [-2.02, 7.38, 6.63], [-4.04, 5.52, 8.56], [2.03, 8.58, 8.82], [-2.02, 4.32, 8.66], [0.01, 10.2, 8.87], [-2.02, 3.16, 10.79], [0.0, 8.65, 10.81], [-4.04, 4.39, 10.71], [-2.02, 7.19, 10.79], [-4.04, 5.61, 12.77], [2.02, 8.75, 12.77], [-2.02, 4.37, 12.77], [0.0, 10.22, 12.77], [-2.02, 3.14, 14.79], [0.0, 8.75, 14.79], [-4.04, 4.37, 14.79], [-2.02, 7.28, 14.79], [-4.04, 5.61, 16.82], [2.02, 8.75, 16.82], [-2.02, 4.37, 16.82], [0.0, 10.22, 16.82], [-2.01, 3.18, 18.88], [0.01, 8.72, 18.8], [-4.05, 4.39, 18.83], [-2.02, 7.26, 18.77], [-4.06, 5.6, 20.91], [2.02, 8.75, 20.82], [-2.01, 4.39, 20.89], [0.02, 10.22, 20.76], [-2.03, 3.4, 23.06], [-0.03, 8.67, 22.78], [-0.05, 13.05, 22.8], [-2.05, 7.36, 22.69], [-0.44, 4.05, 36.64], [-2.68, 3.57, 35.7], [2.39, 10.13, 35.26], [-2.31, 4.34, 33.34], [2.01, 9.34, 32.64], [0.94, 11.42, 31.91], [-0.42, 4.06, 30.13], [-2.71, 3.45, 29.51], [2.39, 10.23, 28.52], [-2.32, 4.26, 26.14], [1.8, 9.2, 26.12], [0.2, 10.23, 24.58], [1.58, 8.43, 36.64], [-0.66, 7.94, 35.7], [0.37, 5.76, 35.26], [-0.29, 8.71, 33.34], [-0.01, 4.97, 32.64], [-1.08, 7.05, 31.91], [1.68, 8.58, 30.08], [-0.68, 7.84, 29.53], [0.36, 5.72, 28.72], [-0.33, 8.57, 27.15], [-0.04, 4.93, 26.25], [-1.12, 6.94, 25.62], [-1.79, 9.88, 36.64], [-4.02, 9.4, 35.7], [-3.0, 7.22, 35.26], [-3.66, 10.17, 33.34], [-3.38, 6.43, 32.64], [-4.45, 8.5, 31.91], [-1.76, 9.99, 30.13], [-4.05, 9.35, 29.34], [-3.02, 7.24, 28.68], [-3.7, 10.13, 26.83], [-3.37, 6.45, 26.25], [-4.53, 8.55, 25.22], [-3.81, 5.51, 36.64], [-2.0, 13.77, 35.7], [-0.98, 11.59, 35.26], [-1.64, 14.55, 33.34], [-1.36, 10.8, 32.64], [-2.43, 12.88, 31.91], [-3.77, 5.56, 30.11], [-2.01, 13.74, 29.37], [-0.92, 11.63, 28.67], [-1.59, 14.68, 26.84], [-1.35, 10.67, 26.4], [-2.37, 12.8, 25.7], [-5.16, 11.34, 36.64], [0.69, 2.11, 35.7], [-6.37, 8.68, 35.26], [1.06, 2.88, 33.34], [-6.75, 7.88, 32.64], [0.27, 1.21, 31.91], [-5.15, 11.37, 30.13], [0.62, 1.98, 29.52], [-6.39, 8.77, 28.58], [1.1, 2.84, 26.15], [-6.82, 7.96, 26.1], [-0.1, 0.94, 24.94], [-3.13, 15.72, 36.64], [2.71, 6.48, 35.7], [-4.35, 13.05, 35.26], [3.08, 7.26, 33.34], [-4.73, 12.26, 32.64], [2.29, 5.59, 31.91], [-3.08, 15.84, 30.05], [2.67, 6.45, 29.41], [-4.34, 13.09, 28.77], [3.07, 7.23, 26.88], [-4.64, 12.31, 26.45], [2.25, 5.44, 25.6]], "largest_force_eV_per_A": 0.015}, "notes_on_the_results": {"warnings": ["The Fermi level has reached r²SCAN's own valence band, whose carriers hold it back, so the barriers are less sure. The edges are read just behind the relaxed atoms.", "The joined cell has rearranged, moving an atom of Se in CuSe₂ by 1.7 Å, and another search could end elsewhere."]}, "run_times": ["structure search with the learned potential PET-MAD and D3 (180 atoms): 279 s on 16 vCPUs (AMD EPYC).", "r²SCAN+rVV10 potentials and edges of a bulk crystal in our DFT code (8 atoms): 5 s on 16 vCPUs (AMD EPYC).", "HSE06 band edges of a bulk crystal in our DFT code (8 atoms): 14 s on 16 vCPUs (Intel Xeon).", "r²SCAN+rVV10 relaxation of a slab in our DFT code, 3 runs (72 to 180 atoms): 78 to 1,182 s each on 16 vCPUs (AMD EPYC, Intel Xeon).", "r²SCAN+rVV10 single point of a slab in our DFT code (180 atoms): 445 s on 60 vCPUs (AMD EPYC).", "r²SCAN+rVV10 single point of a slab in our DFT code, 2 runs (72 to 108 atoms): 159 to 279 s each on 16 vCPUs (AMD EPYC, Intel Xeon)."]}